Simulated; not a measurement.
{"reaction": "SiF2(CH2CH3)2 + Zn(C2H5)2 → SiF(CH2CH3)3 + Zn(C2H5)F", "what": "Exchange of ligands in the gas: F on Si changes places with C2H5 on the Zn of Zn(C2H5)2.", "about": "One reaction of two uncharged molecules in the gas. The first is a precursor for atomic layer or chemical vapour deposition, a fragment of one or the product of its earlier exchanges, and the other a co-reactant, etchant, by-product or radical that it may meet. Such reactions run where doses overlap, and are only analogues of those on a surface. The reaction was listed by rule, so the same pair may react faster in another way, and its molecules may never have been made. Each is taken as a monomer, though some, such as BH3 and many of Al's, dimerise. Formulas show which atoms are joined, and no multiple bonds.", "method": {"program": "PySCF 2.15.1, in Gaussian basis sets with density fitting. Elements beyond Kr have scalar-relativistic core potentials, and lighter ones no relativity.", "search": "The learned potential OrbMol-v2 searched each molecule's shapes, conformers and spins. It sought the path from random guesses with the bonds half made, and by drawing the free molecules together, and followed each saddle down on both sides. Isomers of one complex are taken to interconvert freely.", "structures": "The lowest few forms of each molecule and the lowest path's saddles were relaxed in ωB97X-D3(BJ), in def2-TZVP with def2-SVP on C and H. So were that path's intermediates, and the reactants' complex and the deepest one where the potential binds them by over 34 kJ/mol, in one whole spin. That functional also gave the harmonic vibrations (by finite differences), the dipoles, the Mayer bond orders and the Hirshfeld charges, whose free atoms are spherical, spin-restricted Hartree–Fock ones.", "energies": "Single points on those structures in def2-TZVPD, with no counterpoise correction. ωB97M-V is the main method, and each molecule has the spin that is lowest in it. Open shells are unrestricted, and so is a singlet saddle, pair's complex or molecule with a partly filled d shell, where ωB97X-D3(BJ) finds that lower. Those states were tested for stability only in that functional, from which the others start. The d⁰ molecules of Cr, Ru and Os were tested too, unless a doubt says otherwise, but are taken as open shells only where all four functionals prefer that by 8 kJ/mol or more, since exact exchange favours it. Other singlet molecules are restricted and untested. r²SCAN has no exact exchange, and usually puts barriers too low. Spin–orbit coupling is left out, but for the levels of free O, OH and halogen atoms, which are from separate first-order PBE0 runs in our DFT code.", "CCSD(T)": "On restricted Hartree–Fock orbitals with a frozen core, in def2-TZVPP, plus MP2's change on going to def2-QZVPP. It isn't extrapolated to a complete basis. Transition metals' outer s and p shells, and the d shells of Ga to Br and In to I, are correlated in these valence bases with no counterpoise correction, which overbinds their saddles and complexes (by up to 26 kJ/mol, or 39%, in a few tests in MP2).", "thermal_terms": "Ideal gases at 1 bar, of rigid rotors with unscaled harmonic vibrations, each in one conformer. The entropy of modes under about 100 cm⁻¹ is damped by Grimme's formula. All the methods share these terms.", "rates": "Transition-state theory from the free reactants over each saddle, with Eckart's tunnelling. That is in series with their meeting, as hard spheres 5 Å across, and with the products' parting, by detailed balance with such a meeting (or for a single product, with its falling apart at kT/h). They're forward rates, in the limit of high pressure, with any complex in a steady state. An error of 10 kJ/mol changes one eightfold at 300 °C. The shared entropies' error can be tenfold too, and isn't in the spread."}, "known_errors": ["Against measurements on small molecules, ωB97M-V missed three of our five marks. Its reaction enthalpies are off by 7 kJ/mol on average (8%) in 27 cases with no transition metal, which passed, and by 20 (24%) in 14 with one, which missed. Its 16 rates of abstraction are off threefold on average, which passed. Its 12 other rates are off twentyfold, and their changes between like cases by 106%, which missed. The worst are its only two of transition metals: Ti(NMe2)4 with NH3 is ten million times too slow, for no known reason, and Fe(CO)4 with H2, which changes spin, 20,000 times too fast. Its 20 activation energies are off by 7 kJ/mol (42%), which missed. In that order CCSD(T), which lacks that Ti case, is off by 6%, 16%, elevenfold, eightfold and 21%. Four more cases have no calculated rate. Nearly all the rates are of silanes and germanes, and none is of Mo, W, Ru, Rh or Ir, nor of an exchange between centres, a silylation, an addition to an oxo or a transfer of O.", "In 47 random cases with a rate, most of them small, a separate search from other random starts gave one over ten times higher in 1 (2%), by 300,000 times, and over ten times lower in 2.", "DFT refines only the potential's lowest saddle for a stage, unless that fails. "], "molecules": {"SiF2(CH2CH3)2": {"spin": "singlet", "reacting_bonds": ["Si–F 1.60 Å, order 1.11"], "charges_e": ["Si +0.50"], "dipole_D": 2.47, "symmetry_number": 2}, "Zn(C2H5)2": {"spin": "singlet", "reacting_bonds": ["Zn–C 1.96 Å, order 0.97"], "charges_e": ["Zn +0.48"], "dipole_D": 0.13, "symmetry_number": 2}, "SiF(CH2CH3)3": {"spin": "singlet", "reacting_bonds": ["Si–C 1.87 Å, order 1.09"], "charges_e": ["Si +0.43"], "dipole_D": 1.81, "symmetry_number": 1}, "Zn(C2H5)F": {"spin": "singlet", "reacting_bonds": ["Zn–F 1.76 Å, order 0.79"], "charges_e": ["Zn +0.56"], "dipole_D": 2.9, "symmetry_number": 1}}, "reaction_enthalpy_at_298_K_kJ_mol": {"ωB97M-V": 38.9, "PW6B95-D3(BJ)": 38.8, "PBE0-D3(BJ)": 35.9, "r²SCAN-D4": 39.4, "CCSD(T)": 48.8, "range": "12.9 kJ/mol, 32% of their mean size", "signs": "agree"}, "of_which_zero_point_kJ_mol": 1.8, "reaction_entropy_at_298_K_J_mol_K": -10.9, "ωB97M-V_reaction_free_energy_at_1_bar_kJ_mol": {"100 °C": 42.8, "200 °C": 43.6, "300 °C": 44.5, "400 °C": 45.3}, "paths": [{"whole_spin": "singlet", "tries": 200, "path": "The lowest found. A lower one may exist.", "stages": [{"saddle_between": "the reactants' complex and the products' complex, by descents on the potential, whose saddle is like this one", "imaginary_mode_cm-1": "154i", "enthalpy_over_the_free_reactants_at_298_K_kJ_mol": {"ωB97M-V": 102.9, "PW6B95-D3(BJ)": 98.3, "PBE0-D3(BJ)": 105.9, "r²SCAN-D4": 99.1, "range": "7.6 kJ/mol, 7% of their mean size", "signs": "agree"}, "of_which_zero_point_kJ_mol": 4.0, "entropy_at_298_K_J_mol_K": -208.1, "parting": ["Si–F 1.72 Å, order 0.81", "Zn–C 2.02 Å, order 0.72"], "forming": ["Si–C 2.41 Å, order 0.37", "Zn–F 2.27 Å, order 0.16"], "other_bonds_between_the_two": ["Si–Zn 2.67 Å, order 0.14"], "charge_on_the_first_reactants_atoms_e": -0.17, "structure_Å": "C 0.00 0.00 0.00; H -0.88 0.65 0.11; H 0.02 -0.68 0.86; H -0.15 -0.62 -0.90; C 1.29 0.81 -0.10; H 1.44 1.43 0.80; H 1.22 1.56 -0.91; Si 2.86 -0.14 -0.51; F 2.40 -1.62 0.25; F 3.83 1.18 -0.74; C 3.05 -0.93 -2.19; H 3.92 -1.61 -2.15; H 2.18 -1.60 -2.32; C 3.18 0.04 -3.37; H 3.23 -0.49 -4.33; H 2.32 0.73 -3.42; H 4.08 0.66 -3.27; Zn 2.74 -0.41 2.14; C 1.43 -0.36 3.58; H 1.96 -0.52 4.54; H 0.76 -1.23 3.46; C 0.59 0.93 3.66; H 1.22 1.82 3.80; H 0.00 1.09 2.75; H -0.12 0.91 4.51; C 4.53 -0.41 1.21; H 4.84 -0.75 0.20; H 4.75 -1.34 1.79; C 5.44 0.74 1.66; H 5.23 1.65 1.09; H 6.51 0.50 1.53; H 5.29 0.97 2.73"}], "lowest_complexes_found": [{"what": "the products' complex", "enthalpy_over_the_free_reactants_at_298_K_kJ_mol": {"ωB97M-V": 0.5, "PW6B95-D3(BJ)": 1.4, "PBE0-D3(BJ)": 0.6, "r²SCAN-D4": 0.2, "range": "1.2 kJ/mol, of values near zero", "signs": "too near zero to tell"}, "entropy_at_298_K_J_mol_K": -170.4, "parting": ["Si–F 3.28 Å, order 0.00", "Zn–C 3.66 Å, order 0.00"], "forming": ["Si–C 1.86 Å, order 1.11", "Zn–F 1.79 Å, order 0.71"], "charge_on_the_first_reactants_atoms_e": -0.24}]}], "rates": {"°C": [100, 200, 300, 400], "log10_rate_constant_cm3_per_molecule_and_s": {"ωB97M-V": [-31.7, -28.5, -26.4, -24.9], "PW6B95-D3(BJ)": [-31.1, -28.0, -26.0, -24.5], "PBE0-D3(BJ)": [-32.1, -28.9, -26.7, -25.1], "r²SCAN-D4": [-31.2, -28.1, -26.1, -24.6], "range": [1.0, 0.9, 0.7, 0.6]}, "ωB97M-V_log10_chance_per_collision": [-22.2, -19.0, -16.9, -15.5], "ωB97M-V_limited_at_300_°C_by": "a saddle", "ωB97M-V_tunnelling_factor_at_the_highest_saddle": [1.0, 1.0, 1.0, 1.0]}, "run_times": ["search over shapes, conformers and spins, with the learned potential OrbMol-v2, 4 runs (9 to 23 atoms): 17 to 59 s each on 4 vCPUs (AMD EPYC, Intel Xeon).", "ωB97X-D3(BJ) relaxations and vibrations, and single points in four functionals, in PySCF, 3 runs (15 to 23 atoms): 303 to 1,272 s each on 8 vCPUs (AMD EPYC, Intel Xeon).", "ωB97X-D3(BJ) relaxations and vibrations, and single points in four functionals, in PySCF (9 atoms): 162 s on 4 vCPUs (AMD EPYC).", "search for a reaction's path, with the learned potential OrbMol-v2, 2 runs (32 atoms): 1,497 to 2,038 s each on 16 vCPUs (AMD EPYC).", "ωB97X-D3(BJ) saddle search and vibrations, and single points in four functionals, in PySCF (32 atoms): 7,575 s on 16 vCPUs (AMD EPYC).", "ωB97X-D3(BJ) relaxation of a complex, its vibrations, and single points in four functionals, in PySCF (32 atoms): 4,115 s on 16 vCPUs (AMD EPYC).", "CCSD(T) in a triple-zeta basis, and MP2 in that and a quadruple-zeta one, in PySCF, 2 runs (15 to 17 atoms): 1,568 to 2,857 s each on 16 vCPUs (AMD EPYC).", "CCSD(T) in a triple-zeta basis, and MP2 in that and a quadruple-zeta one, in PySCF (23 atoms): 3,901 s on 32 vCPUs (AMD EPYC).", "CCSD(T) in a triple-zeta basis, and MP2 in that and a quadruple-zeta one, in PySCF (9 atoms): 430 s on 8 vCPUs (AMD EPYC)."]}